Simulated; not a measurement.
{"formula": "SrPd2P3", "space_group": "P2_1/c", "property": "effective masses", "method": {"name": "r²SCAN without spin–orbit coupling or phonons, as the bare bands' conductivity masses, averaged over each edge's carriers at 300 K", "program": "The DFT code and BoltzTraP2 26.3.1"}, "notes": ["A carrier's mass is the harmonic mean over directions.", "The distance to the next band is the least at one k-point, among the states within 0.1 eV of the edge.", "Spin–orbit coupling splits a degenerate valence top, and can make the holes' density-of-states mass lighter.", "Coordinates of k are in the reciprocal axes of the conventional cell."], "caution": "Some of these results are doubtful; see the notes after them.", "structure": {"cell": {"a": 8.376, "b": 5.819, "c": 11.059, "beta": 104.95}, "sites": [["Sr", "4e", 0.2392, 0.0782, 0.3582], ["Pd", "2a", 0, 0, 0], ["Pd", "2b", 0.5, 0, 0], ["Pd", "4e", 0.3338, 0.5219, 0.1654], ["P", "4e", 0.0654, 0.1189, 0.575], ["P", "4e", 0.2719, 0.6097, 0.586], ["P", "4e", 0.447, 0.1596, 0.178]], "relaxed_in": "r²SCAN", "starting_structure": "a guess, made by putting other elements into a known structure and scaling its cell"}, "values": {"electron_mass_mₑ": 0.59, "electron_masses_by_direction_mₑ": {"along b": 0.41, "at 7° from [10−1]": 0.69, "at 24° from [101]": 0.83}, "electron_density_of_states_mass_mₑ": 1.5, "effective_density_of_conduction_states_at_300_K_per_cm3": 4.5e+19, "conduction_bottom_at": "near k = (0.32, 0.39, −0.1)", "distance_to_the_next_conduction_band_eV": 0.0, "hole_mass_mₑ": 0.42, "hole_masses_by_direction_mₑ": {"along b": 0.24, "at 5° from the normal to the bc plane": 0.37, "at 5° from c": 3.6}, "hole_density_of_states_mass_mₑ": 1.4, "effective_density_of_valence_states_at_300_K_per_cm3": 4.1e+19, "valence_top_at": "near k = (0.06, 0.5, 0.29)", "distance_to_the_next_valence_band_eV": 0.0}, "ground_state": {"method": "r²SCAN", "program": "dft", "energy_above_hull_meV_per_atom": 22, "magnetic_order": "none"}, "notes_on_the_results": {"notes": ["Two bands meet at the valence top, to within 5 meV.", "The gap of these bands, 0.29 eV, is well under HSE06's with spin–orbit coupling, 0.58, so a light band's mass is probably too light.", "The remaining notes are on the crystal's structure and ground state.", "In r²SCAN, a gap as narrow as this crystal's is often half the real one, or less."], "on_the_method": {"known_error": "These bands' gap is far from HSE06's, which our tests don't cover, and a light band's mass can then be off by a factor of two or more."}}, "run_times": {"this_property": ["r²SCAN single point with band energies, 7 runs (24 atoms, 50 k-points): from 18 s (bands at 33 k-points) to 2.6 min (bands at 320 k-points) on 16 vCPUs, summing to 7.0 min.", "BoltzTraP2, band interpolation and Boltzmann transport (24 atoms, 6 bands, 722 irreducible k-points): 17 s on 4 vCPUs (AMD EPYC).", "Together these used 1.9 vCPU-hours."]}}